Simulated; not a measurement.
{"material": "P-6m2 MoP(10-10) on C2/m Sc₂Si₂O₇(110)", "family": "metals on semiconductors and insulators", "design": {"substrate": "Sc2Si2O7", "film": "MoP", "fit": 1}, "method": "One abrupt interface between two stoichiometric slabs in vacuum, at 0 K, with the film strained to the substrate. Indices are on the axes of each space group's standard setting. Each crystal was relaxed beforehand in r²SCAN+rVV10 in VASP. The learned potential PET-MAD ranked its faces and endings, and with D3 chose the arrangement, and but for magnetic metals and some other magnets set the film's thinning and inner displacements and each slab's far face, which DFT holds as they are. r²SCAN+rVV10 in our DFT code (PAW, 480 eV, dipole correction) relaxed up to 6 Å on each side of the interface, and the same atoms of each slab alone, for up to three pairs of endings. The values are those of the pair with the highest work of separation less the cost of its two cuts, which is the potential's less what the bare slabs gain in DFT. Band edges are those of the unstrained bulk crystals in HSE06, plus any spin–orbit shift from r²SCAN in VASP, lined up by the atoms' potentials in each slab's middle, and followed to the interface along any field there.", "check_against_measurements": {"summary": "The barriers were compared with published measurements on 249 pairs, whatever face was measured and with a pair's two barriers related by its measured gap, and were 0.45 eV off for electrons and 0.53 for holes (root mean square), with the largest misses on wide gaps. Their differences between two substrates under one metal beat predicting none, though for electrons only narrowly without the gaps of over 5 eV, but those between two metals on one substrate didn't: they were 0.44 eV off against 0.38, though 70% of those measured at 0.2 eV or more had the right sign. The works were compared with those of 62 pairs, mostly from liquid drops on ceramics or glass and then raised by 28% (the median by which the solid metals' calculated surface energies exceed their liquids' measured surface tensions), and were 0.76 J/m² too high on average, most of all on nitrides, SiC and diamond, and their differences were worse than predicting none (1.04 against 0.54 J/m²). The dipole is unchecked. Where two metals' barriers were calculated to differ by 0.65 eV or more, the measured difference was typically a third of that, so a ranking of metals is the calculation's, and may not hold in real contacts. The 25 electron barriers that were calculated at 0.6 eV or less, with 1.5 eV or more for holes, were 0.5 eV too low on average. About a fifth of the library was added after this comparison: most of its magnets, ordered alloys and semimetals, every crystal of over 24 atoms, and those with Pr, Nd or a noble gas. Eleven electron barriers with those metals, seven of them Cr's, were then 0.77 eV off, or 0.43 without Cr on BN, which was 2.2 eV too low. Three more were stopped unfinished.", "properties": {"electron barrier": {"bar": "missed, with an error in a change of substrate of 0.63 eV, against a bar of 0.40 and 1.31 for predicting no change", "least_change_taken_as_resolved": "0.65 eV"}, "hole barrier": {"bar": "missed, with an error in a change of substrate of 0.80 eV, against a bar of 0.40 and 1.71 for predicting no change", "least_change_taken_as_resolved": "0.8 eV"}}, "failed": {"a barrier's change between two metals on one substrate": "an error of 0.44 eV, against a bar of 0.40 and 0.38 for predicting no change", "work of separation": "an error in a change of 1.04 J/m², against a bar of 0.45 and 0.54 for predicting no change"}}, "known_limit": "Against measurements of liquid metals on crystals with a gap, this method's works of separation did worse than predicting no change. They are those of ideal, clean faces, and can be many times the measured ones, above all on diamond, SiC and nitrides.", "warnings": ["Nothing tests how far the two crystals would react in time, or whether this interface could be grown. Other faces, endings or oxygen contents can give very different values."], "substrate": {"formula": "Sc2Si2O7", "space_group": "C2/m", "lattice_lengths_A": [6.513, 8.496, 4.681], "face": "(110)", "cells_in_the_ending": 1, "outer_planes_before_relaxing": "O₂, Sc at 0.4 Å, Si at 0.9 Å, O at 1.6 Å", "on_the_relaxed_bare_face": "each element's outermost atom lies at a depth of 0.0 Å for O, 0.7 Å for Sc and 0.9 Å for Si", "hse06_gap_eV": 6.39, "r2scan_rvv10_gap_without_spin_orbit_coupling_eV": 4.94, "spin_orbit_coupling_included": false, "bare_ionisation_energy_eV": 8.66, "bare_electron_affinity_eV": 2.28}, "film": {"formula": "MoP", "space_group": "P-6m2", "lattice_lengths_A": [3.229, 3.229, 3.18], "face": "(10-10)", "cells_in_the_ending": 1, "outer_planes_before_relaxing": "P, Mo at 0.9 Å, P at 2.8 Å", "on_the_relaxed_bare_face": "each element's outermost atom lies at a depth of 0.0 Å for P and 1.0 Å for Mo", "note": "The lattice lengths are the unstrained crystal's, and the bare levels the strained film's.", "bare_work_function_eV": 5.46}, "fit": "7 cells of MoP(10-10) on 3 of Sc₂Si₂O₇(110), with [1-21-3] along [001], in 74.5 Å² and 202 atoms; the film is strained by +3.3% and +0.3% in the plane and −1.1% along its normal", "values": {"electron_barrier_eV": 2.39, "hole_barrier_eV": 4.0, "work_of_separation_J_per_m2": 0.41, "shortest_distance_across_A": 1.81, "interface_dipole_eV": 0.8}, "standard_errors": {}, "definitions": {"electron_barrier_eV": "The substrate's conduction edge less the Fermi level.", "hole_barrier_eV": "The Fermi level less the substrate's valence edge.", "work_of_separation_J_per_m2": "The energy to part the interface into two relaxed slabs, with the film still strained.", "shortest_distance_across_A": "The shortest distance between an atom of the substrate and one of the film.", "interface_dipole_eV": "How far joining raises the film's levels against the substrate's, from where a common vacuum level puts them."}, "search": ["the learned potential PET-MAD, with D3's dispersion, relaxed 32 placings, and has a work of separation of 0.72 J/m² for this one", "Sc₂Si₂O₇ ends, before relaxing and in one cell of its face, in O₂, Sc at 0.4 Å, Si at 0.9 Å, O at 1.6 Å", "MoP ends, before relaxing and in one cell of its face, in P, Mo at 0.9 Å, P at 2.8 Å"], "other_endings": [], "bonding": "shortest distance across 1.81 Å (P–O, the film's atom first); contacts within 1.17 times their covalent radii and 0.7 Å of both atoms' shortest: P–O 2.7 per nm² at 1.81–1.88 Å, P–Sc 5.4 per nm² at 2.65–3.05 Å", "structure": {"cell_A": [[4.681, 0.0, 0.0], [-2.15, 15.914, 0.0], [0.0, 0.0, 48.0]], "symbols": "O O Sc Si O O O Si Sc O O O O Sc Si O O O Si Sc O O O O Sc Si O O O Si Sc O O O O Sc Si O O O Si Sc O O O O Sc Si O O O Si Sc O O O O Sc Si O O O Si Sc O O O O Sc Si O O O Si Sc O O O O Sc Si O O O Si Sc O O O O Sc Si O O O Si Sc O O O O Sc Si O O O Si Sc O O O O Sc Si O O O Si Sc O O O O Sc Si O O O Si Sc O O Mo P Mo P Mo P Mo P Mo P Mo P Mo P Mo P Mo P Mo P Mo P Mo P Mo P Mo P Mo P Mo P Mo P Mo P Mo P Mo P Mo P Mo P Mo P Mo P Mo P Mo P Mo P Mo P Mo P Mo P Mo P Mo P Mo P Mo P Mo P", "substrate_atoms": 132, "positions_from_the_learned_potential_A": [[2.63, 0.29, 7.67], [4.28, 2.59, 7.43], [1.03, 3.84, 8.1], [3.38, 1.57, 8.31], [2.28, 2.56, 9.08], [4.35, 1.01, 9.51], [0.39, 4.14, 9.97], [-0.5, 5.33, 10.66], [1.8, 2.89, 11.1], [2.92, 4.66, 11.44], [1.13, 0.98, 11.61], [3.19, 2.13, 12.59], [0.66, 3.8, 12.59], [2.53, 0.2, 13.02], [4.12, 3.16, 13.45], [3.19, 4.28, 14.19], [0.19, 2.3, 14.59], [1.87, 0.33, 14.99], [0.94, 1.45, 15.73], [2.53, 4.41, 16.17], [4.4, 0.81, 16.6], [1.87, 2.48, 16.6], [3.91, 3.63, 17.68], [1.38, 5.3, 17.68], [3.25, 1.7, 18.11], [0.16, 4.66, 18.54], [-0.05, 0.47, 19.28], [0.91, 3.8, 19.68], [2.59, 1.83, 20.08], [1.66, 2.95, 20.82], [3.96, 0.61, 21.26], [0.45, 2.3, 21.68], [2.58, 3.96, 21.71], [-0.06, 5.18, 22.62], [2.88, 1.41, 22.9], [4.02, 3.22, 23.17], [1.57, 0.8, 23.66], [0.71, 1.97, 24.37], [1.32, 5.04, 24.67], [3.46, 3.57, 25.12], [2.33, 4.52, 25.82], [-0.01, 2.39, 26.3], [1.46, 3.59, 26.78], [3.85, 0.63, 26.48], [1.91, 5.59, 7.67], [3.57, 7.9, 7.43], [0.31, 9.14, 8.1], [2.67, 6.87, 8.31], [1.56, 7.86, 9.08], [3.63, 6.32, 9.51], [-0.33, 9.45, 9.97], [-1.22, 10.63, 10.66], [1.08, 8.19, 11.1], [2.2, 9.96, 11.44], [0.41, 6.28, 11.61], [2.48, 7.43, 12.59], [-0.06, 9.11, 12.59], [1.81, 5.5, 13.02], [3.41, 8.46, 13.45], [2.48, 9.58, 14.19], [-0.53, 7.61, 14.59], [1.15, 5.64, 14.99], [0.22, 6.76, 15.73], [1.81, 9.71, 16.17], [3.69, 6.11, 16.6], [1.15, 7.78, 16.6], [3.19, 8.93, 17.68], [0.66, 10.61, 17.68], [2.53, 7.0, 18.11], [-0.56, 9.96, 18.54], [-0.77, 5.78, 19.28], [0.19, 9.11, 19.68], [1.87, 7.14, 20.08], [0.94, 8.26, 20.82], [3.25, 5.91, 21.26], [-0.28, 7.64, 21.71], [1.87, 9.27, 21.7], [-0.79, 10.47, 22.69], [2.15, 6.78, 22.87], [3.28, 8.52, 23.21], [0.84, 6.14, 23.59], [-0.0, 7.31, 24.37], [0.65, 10.26, 24.68], [2.69, 8.76, 25.33], [1.74, 9.98, 25.84], [-0.7, 7.46, 26.32], [0.78, 9.51, 27.12], [3.05, 5.82, 26.44], [1.19, 10.9, 7.67], [2.85, 13.2, 7.43], [-0.41, 14.45, 8.1], [1.95, 12.18, 8.31], [0.84, 13.17, 9.08], [2.92, 11.62, 9.51], [-1.05, 14.75, 9.97], [0.21, 0.02, 10.66], [0.36, 13.5, 11.1], [1.48, 15.27, 11.44], [-0.3, 11.59, 11.61], [1.76, 12.74, 12.59], [-0.77, 14.41, 12.59], [1.1, 10.81, 13.02], [2.69, 13.77, 13.45], [1.76, 14.89, 14.19], [-1.24, 12.91, 14.59], [0.44, 10.94, 14.99], [-0.49, 12.06, 15.73], [1.1, 15.02, 16.17], [2.97, 11.41, 16.6], [0.44, 13.09, 16.6], [2.48, 14.24, 17.68], [-0.06, 15.91, 17.68], [1.81, 12.31, 18.11], [-1.28, 15.27, 18.54], [-1.49, 11.08, 19.28], [-0.53, 14.41, 19.68], [1.15, 12.44, 20.08], [0.22, 13.56, 20.82], [2.53, 11.21, 21.26], [-0.98, 12.91, 21.69], [1.16, 14.56, 21.71], [-1.47, 15.75, 22.68], [1.47, 12.03, 22.87], [2.59, 13.83, 23.14], [0.17, 11.41, 23.61], [-0.58, 12.66, 24.35], [-0.1, 15.61, 24.78], [2.11, 14.21, 25.16], [1.07, 15.26, 25.84], [-1.29, 13.01, 26.2], [0.4, 14.31, 27.05], [2.52, 11.31, 26.18], [0.84, 7.75, 40.57], [3.18, 7.75, 39.92], [-0.34, 6.62, 38.02], [2.0, 6.62, 37.12], [0.85, 7.76, 35.26], [3.19, 7.75, 34.35], [-0.33, 6.62, 32.51], [2.03, 6.6, 31.62], [3.18, 5.48, 29.82], [3.17, 7.81, 28.85], [3.21, 10.03, 40.57], [0.87, 10.03, 39.92], [2.03, 8.89, 38.02], [-0.31, 8.89, 37.12], [3.21, 10.03, 35.26], [0.88, 10.03, 34.35], [2.03, 8.89, 32.51], [-0.32, 8.9, 31.63], [0.84, 7.74, 29.87], [0.87, 9.94, 28.79], [0.9, 12.3, 40.57], [-1.44, 12.3, 39.92], [-0.29, 11.16, 38.02], [2.06, 11.17, 37.12], [0.9, 12.3, 35.26], [-1.44, 12.3, 34.35], [-0.29, 11.17, 32.5], [2.04, 11.17, 31.61], [3.21, 10.04, 29.83], [-1.46, 12.31, 28.8], [-1.42, 14.57, 40.57], [0.92, 14.57, 39.92], [2.08, 13.44, 38.02], [-0.26, 13.44, 37.12], [-1.41, 14.58, 35.26], [0.93, 14.57, 34.35], [2.07, 13.44, 32.49], [-0.28, 13.44, 31.58], [0.87, 12.25, 29.8], [0.78, 14.5, 28.78], [3.1, 0.93, 40.57], [0.76, 0.93, 39.92], [-0.23, 15.71, 38.02], [2.11, 15.71, 37.12], [3.11, 0.94, 35.26], [0.77, 0.93, 34.35], [-0.24, 15.71, 32.5], [2.09, 15.72, 31.6], [-1.5, 14.56, 29.8], [0.83, 0.93, 28.8], [0.79, 3.21, 40.57], [3.13, 3.21, 39.92], [4.29, 2.07, 38.02], [1.95, 2.07, 37.12], [0.79, 3.21, 35.26], [3.14, 3.21, 34.35], [4.31, 2.08, 32.5], [1.97, 2.06, 31.58], [3.12, 0.92, 29.78], [3.28, 3.18, 28.82], [3.15, 5.48, 40.57], [0.81, 5.48, 39.92], [1.97, 4.34, 38.02], [-0.37, 4.35, 37.12], [3.16, 5.48, 35.26], [0.82, 5.48, 34.35], [2.0, 4.34, 32.5], [-0.33, 4.34, 31.59], [0.85, 3.22, 29.8], [0.81, 5.57, 28.82]], "relaxed_positions_A": [[2.63, 0.29, 7.67], [4.28, 2.59, 7.43], [1.03, 3.84, 8.1], [3.38, 1.57, 8.31], [2.28, 2.56, 9.08], [4.35, 1.01, 9.51], [0.39, 4.14, 9.97], [-0.5, 5.33, 10.66], [1.8, 2.89, 11.1], [2.92, 4.66, 11.44], [1.13, 0.98, 11.61], [3.19, 2.13, 12.59], [0.66, 3.8, 12.59], [2.53, 0.2, 13.02], [4.12, 3.16, 13.45], [3.19, 4.28, 14.19], [0.19, 2.3, 14.59], [1.87, 0.33, 14.99], [0.94, 1.45, 15.73], [2.53, 4.41, 16.17], [4.4, 0.81, 16.6], [1.87, 2.48, 16.6], [3.91, 3.63, 17.68], [1.38, 5.3, 17.68], [3.25, 1.7, 18.11], [0.16, 4.66, 18.54], [-0.05, 0.47, 19.28], [0.91, 3.8, 19.68], [2.59, 1.83, 20.08], [1.66, 2.95, 20.82], [3.96, 0.61, 21.26], [0.45, 2.3, 21.68], [2.6, 3.96, 21.7], [-0.06, 5.17, 22.62], [2.88, 1.42, 22.87], [4.03, 3.21, 23.19], [1.58, 0.78, 23.62], [0.73, 1.94, 24.36], [1.4, 4.99, 24.61], [3.51, 3.55, 25.15], [2.37, 4.52, 25.82], [0.04, 2.34, 26.3], [1.48, 3.6, 26.78], [3.75, 0.64, 26.41], [1.91, 5.59, 7.67], [3.57, 7.9, 7.43], [0.31, 9.14, 8.1], [2.67, 6.87, 8.31], [1.56, 7.86, 9.08], [3.63, 6.32, 9.51], [-0.33, 9.45, 9.97], [-1.22, 10.63, 10.66], [1.08, 8.19, 11.1], [2.2, 9.96, 11.44], [0.41, 6.28, 11.61], [2.48, 7.43, 12.59], [-0.06, 9.11, 12.59], [1.81, 5.5, 13.02], [3.41, 8.46, 13.45], [2.48, 9.58, 14.19], [-0.53, 7.61, 14.59], [1.15, 5.64, 14.99], [0.22, 6.76, 15.73], [1.81, 9.71, 16.17], [3.69, 6.11, 16.6], [1.15, 7.78, 16.6], [3.19, 8.93, 17.68], [0.66, 10.61, 17.68], [2.53, 7.0, 18.11], [-0.56, 9.96, 18.54], [-0.77, 5.78, 19.28], [0.19, 9.11, 19.68], [1.87, 7.14, 20.08], [0.94, 8.26, 20.82], [3.25, 5.91, 21.26], [-0.28, 7.63, 21.7], [1.88, 9.27, 21.7], [-0.78, 10.46, 22.65], [2.15, 6.79, 22.84], [3.3, 8.52, 23.21], [0.86, 6.12, 23.59], [0.02, 7.28, 24.38], [0.63, 10.19, 24.62], [2.7, 8.76, 25.29], [1.69, 9.93, 25.82], [-0.68, 7.51, 26.32], [0.75, 9.33, 27.06], [3.07, 5.84, 26.42], [1.19, 10.9, 7.67], [2.85, 13.2, 7.43], [-0.41, 14.45, 8.1], [1.95, 12.18, 8.31], [0.84, 13.17, 9.08], [2.92, 11.62, 9.51], [-1.05, 14.75, 9.97], [0.21, 0.02, 10.66], [0.36, 13.5, 11.1], [1.48, 15.27, 11.44], [-0.3, 11.59, 11.61], [1.76, 12.74, 12.59], [-0.77, 14.41, 12.59], [1.1, 10.81, 13.02], [2.69, 13.77, 13.45], [1.76, 14.89, 14.19], [-1.24, 12.91, 14.59], [0.44, 10.94, 14.99], [-0.49, 12.06, 15.73], [1.1, 15.02, 16.17], [2.97, 11.41, 16.6], [0.44, 13.09, 16.6], [2.48, 14.24, 17.68], [-0.06, 15.91, 17.68], [1.81, 12.31, 18.11], [-1.28, 15.27, 18.54], [-1.49, 11.08, 19.28], [-0.53, 14.41, 19.68], [1.15, 12.44, 20.08], [0.22, 13.56, 20.82], [2.53, 11.21, 21.26], [-0.98, 12.91, 21.69], [1.17, 14.56, 21.7], [-1.47, 15.75, 22.63], [1.47, 12.04, 22.87], [2.6, 13.83, 23.17], [0.17, 11.39, 23.6], [-0.61, 12.6, 24.35], [-0.09, 15.53, 24.68], [2.12, 14.2, 25.17], [1.02, 15.22, 25.82], [-1.32, 12.95, 26.24], [0.28, 14.3, 26.99], [2.4, 11.28, 26.19], [0.86, 7.74, 40.62], [3.2, 7.74, 39.97], [-0.32, 6.6, 38.06], [2.02, 6.6, 37.16], [0.86, 7.74, 35.31], [3.21, 7.74, 34.39], [-0.3, 6.61, 32.55], [2.05, 6.6, 31.67], [3.19, 5.46, 29.85], [3.21, 7.78, 28.86], [3.22, 10.01, 40.62], [0.88, 10.01, 39.97], [2.04, 8.88, 38.06], [-0.3, 8.88, 37.16], [3.23, 10.01, 35.31], [0.89, 10.01, 34.39], [2.05, 8.88, 32.55], [-0.3, 8.9, 31.66], [0.87, 7.73, 29.87], [0.86, 9.95, 28.76], [0.91, 12.29, 40.62], [-1.43, 12.28, 39.97], [-0.27, 11.15, 38.06], [2.07, 11.15, 37.16], [0.92, 12.29, 35.31], [-1.42, 12.29, 34.39], [-0.27, 11.16, 32.55], [2.06, 11.15, 31.64], [3.22, 10.03, 29.84], [-1.44, 12.3, 28.8], [-1.4, 14.56, 40.62], [0.94, 14.56, 39.97], [2.1, 13.42, 38.06], [-0.24, 13.42, 37.16], [-1.4, 14.56, 35.31], [0.95, 14.56, 34.39], [2.09, 13.42, 32.54], [-0.26, 13.43, 31.63], [0.89, 12.24, 29.82], [0.83, 14.46, 28.78], [3.11, 0.92, 40.62], [0.77, 0.92, 39.97], [-0.22, 15.7, 38.06], [2.13, 15.7, 37.16], [3.12, 0.92, 35.31], [0.78, 0.92, 34.39], [-0.22, 15.7, 32.55], [2.11, 15.7, 31.64], [-1.47, 14.56, 29.83], [0.8, 0.94, 28.82], [0.8, 3.19, 40.62], [3.14, 3.19, 39.97], [4.3, 2.06, 38.06], [1.96, 2.06, 37.16], [0.81, 3.19, 35.31], [3.15, 3.19, 34.39], [4.31, 2.06, 32.54], [1.98, 2.04, 31.64], [3.11, 0.9, 29.81], [3.29, 3.15, 28.87], [3.17, 5.46, 40.62], [0.83, 5.46, 39.97], [1.99, 4.33, 38.06], [-0.35, 4.33, 37.16], [3.18, 5.47, 35.31], [0.84, 5.47, 34.39], [2.01, 4.33, 32.54], [-0.32, 4.33, 31.64], [0.87, 3.22, 29.84], [0.83, 5.55, 28.88]], "largest_force_eV_per_A": 0.078}, "run_times": ["structure search with the learned potential PET-MAD and D3 (202 atoms): 490 s on 16 vCPUs (AMD EPYC).", "r²SCAN+rVV10 potentials and edges of a bulk crystal in our DFT code (11 atoms): 5 s on 16 vCPUs (AMD EPYC).", "HSE06 band edges of a bulk crystal in our DFT code (11 atoms): 7 s on 16 vCPUs (AMD EPYC).", "r²SCAN+rVV10 relaxation of a slab in our DFT code, 3 runs (70 to 202 atoms): 110 to 1,930 s each on 16 vCPUs (AMD EPYC, Intel Xeon).", "r²SCAN+rVV10 single point of a slab in our DFT code (202 atoms): 333 s on 60 vCPUs (AMD EPYC).", "r²SCAN+rVV10 single point of a slab in our DFT code, 2 runs (70 to 132 atoms): 44 to 93 s each on 16 vCPUs (AMD EPYC)."]}